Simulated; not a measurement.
{"what": "Exchange of hydroxide, oxide or water for Cl⁻, and a proton, to give Mo(VI) with 2 × chloride, at a net charge of −2", "ligand": {"name": "chloride", "as_a_neutral_molecule": "HCl", "SMILES_without_its_movable_protons,_and_with_its_donors_numbered": "[Cl-:1]"}, "about": "An equilibrium in water at 25 °C and infinite dilution, of the sort that decides what wet etches, cleans and polishes dissolve and keep in solution. A complex here has one central atom, and is given in its lowest form found, with whatever number of bound waters that has. Ions and ligands are crossed to fill series, so many of these species would really precipitate, polymerise or react further, or form too slowly to be seen, and none of that is considered.", "series": ["Exchange of hydroxide, oxide or water for Cl⁻, and a proton, to give M(VI) with 2 × chloride, at a net charge of −2", "Exchange of hydroxide, oxide or water for L, with a charge of −1, and a proton, to give Mo(VI) with 2 × L, at a net charge of −2", "Exchange of hydroxide, oxide or water for Cl⁻, and a proton, to give Mo(VI) with n × chloride, at a net charge of −2", "Exchange of hydroxide, oxide or water for Cl⁻, and a proton, to give Mo(VI) with 2 × chloride, at a net charge of q"], "method": "The learned potential OrbMol-v2, with a cheap continuum and corrections from DFT, searched the number of bound waters, the donors, the protons' places, the shape and the conformation. The lowest forms were then relaxed in B3LYP-D4 by PySCF, in C-PCM water with SMD's radii, with def2-SVP on H to F, def2-TZVP on heavier atoms (less the main groups' f functions), and diffuse functions on N, chalcogens and halogens.", "no_result": "No stable form of Mo(VI) with 1 × chloride, at a net charge of −2, was found. As DFT relaxed it: in 13 attempts, a ligand came off the centre. That doesn't show that there is none.", "run_times": ["a search by a learned potential (OrbMol-v2, with a cheap continuum), with single points by B3LYP-D4 in C-PCM water in PySCF, 3 runs (3 to 13 atoms): 18 to 81 s each on 8 vCPUs (AMD EPYC, Intel Xeon).", "relaxation of the likeliest forms by B3LYP-D4 in C-PCM water, in PySCF, 5 runs (9 to 12 atoms): 75 to 217 s each on 8 vCPUs (AMD EPYC, Intel Xeon).", "a search by a learned potential (OrbMol-v2, with a cheap continuum), with single points and forces by B3LYP-D4 in C-PCM water in PySCF, 2 runs (12 to 13 atoms): 152 to 191 s each on 8 vCPUs (AMD EPYC).", "a search by a learned potential (OrbMol-v2, with a cheap continuum and a closed-shell stand-in for the centre), with single points and forces by B3LYP-D4 in C-PCM water in PySCF, 2 runs (12 to 13 atoms): 149 to 201 s each on 8 vCPUs (AMD EPYC).", "relaxation of the likeliest forms by B3LYP-D4 in C-PCM water, in PySCF (3 atoms): 17 s on 4 vCPUs (AMD EPYC).", "vibrations by B3LYP-D4 in C-PCM water, in PySCF, 4 runs (3 to 9 atoms): 5 to 242 s each on 4 vCPUs (AMD EPYC, Intel Xeon).", "def2-TZVPD single points in PySCF, in four functionals in SMD water, and in ωB97M-V also in C-PCM and a vacuum, 6 runs (1 to 9 atoms): 9 to 315 s each on 4 vCPUs (AMD EPYC, Intel Xeon).", "single point by B3LYP-D4 in C-PCM water, in PySCF (1 atoms): 11 s on 4 vCPUs (AMD EPYC).", "a search of outer waters by a learned potential (OrbMol-v2, with a cheap continuum), 5 runs (37 to 45 atoms): 419 to 738 s each on 32 vCPUs (AMD EPYC).", "relaxation with outer waters by B3LYP-D4 in C-PCM water, in PySCF, 7 runs (37 to 45 atoms): 310 to 1,657 s each on 16 vCPUs (AMD EPYC, Intel Xeon).", "vibrations with outer waters by B3LYP-D4 in C-PCM water, in PySCF, 5 runs (37 to 45 atoms): 642 to 1,312 s each on 32 vCPUs (AMD EPYC, Intel Xeon).", "def2-TZVPD single points in PySCF, in three functionals in SMD water, 3 runs (37 atoms): 535 to 639 s each on 8 vCPUs (AMD EPYC, Intel Xeon).", "a search for forms with more bound waters by a learned potential (OrbMol-v2, with a cheap continuum), with single points by B3LYP-D4 in C-PCM water in PySCF (12 atoms): 31 s on 8 vCPUs (AMD EPYC).", "a search of outer waters by a learned potential (OrbMol-v2, with a cheap continuum), with a closed-shell stand-in for the centre, 2 runs (45 atoms): 545 to 918 s each on 32 vCPUs (AMD EPYC, Intel Xeon).", "def2-TZVPD single points in PySCF, in three functionals in SMD water, 2 runs (45 atoms): 1,116 to 1,165 s each on 16 vCPUs (AMD EPYC)."]}